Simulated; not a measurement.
{"material": "Ia-3 Y₂O₃(110) on Fd-3m Si(110)", "family": "junctions of semiconductors and insulators", "design": {"substrate": "Si", "film": "Y2O3", "fit": 1}, "method": "One abrupt interface between two stoichiometric slabs in vacuum, at 0 K, with the film strained to the substrate. Indices are on the axes of each space group's standard setting. Each crystal was relaxed beforehand in r²SCAN+rVV10 in VASP. The learned potential PET-MAD ranked its faces and endings, and with D3 chose the arrangement, and but for magnetic metals and some other magnets set the film's thinning and inner displacements and each slab's far face, which DFT holds as they are. r²SCAN+rVV10 in our DFT code (PAW, 480 eV, dipole correction) relaxed up to 6 Å on each side of the interface, and the same atoms of each slab alone, for up to three pairs of endings. The values are those of the pair with the highest work of separation less the cost of its two cuts, which is the potential's less what the bare slabs gain in DFT. Band edges are those of the unstrained bulk crystals in HSE06, plus any spin–orbit shift from r²SCAN in VASP, lined up by the atoms' potentials in each slab's middle, and followed to the interface along any field there.", "check_against_measurements": {"summary": "The valence offsets were compared with published measurements on 103 pairs, whatever face was measured, and the conduction offsets on 40, many of them derived from measured gaps. They were 0.91 and 0.93 eV off (root mean square). Half of the valence offsets were within 0.38 eV, but 19 missed by over 1 eV, and the worst by 3.9 eV. Sorted afterwards, those with a face that is said to be made neutral by a partly filled plane, or with a warning of a field, did no better than predicting no change, and those with a gap of over 6 eV were about 1.2 eV off. The work and the dipole are unchecked. About a fifth of the library was added after this comparison: most of its magnets, ordered alloys and semimetals, every crystal of over 24 atoms, and those with Pr, Nd or a noble gas.", "properties": {"valence offset": {"bar": "missed, with a mean error in a change of 0.92 eV, against a bar of 0.35 and 1.76 for predicting no change", "least_change_taken_as_resolved": "0.95 eV"}, "conduction offset": {"bar": "missed, with a mean error in a change of 0.70 eV, against a bar of 0.35 and 1.42 for predicting no change", "least_change_taken_as_resolved": "0.95 eV"}}}, "known_limit": "Our DFT code often warns that a k-mesh, which is shifted off Γ, lacks the crystal's symmetry. For 107 bulk crystals with that warning, the HSE06 gaps were within 0.1 eV of VASP's. Its effect on the slabs is untested.", "warnings": ["Only those faces of Y₂O₃ that have small cells were tried, so it may have one of lower energy.", "Nothing tests how far the two crystals would react in time, or whether this interface could be grown. Other faces, endings or oxygen contents can give very different values."], "caution": "Some of these results are doubtful; see the notes after them.", "substrate": {"formula": "Si", "space_group": "Fd-3m", "lattice_lengths_A": [5.431, 5.431, 5.431], "face": "(110)", "cells_in_the_ending": 1, "outer_planes_before_relaxing": "Si₂, Si₂ at 1.9 Å", "hse06_gap_eV": 1.12, "r2scan_rvv10_gap_without_spin_orbit_coupling_eV": 0.72, "spin_orbit_coupling_included": false, "bare_ionisation_energy_eV": 5.53, "bare_electron_affinity_eV": 4.42}, "film": {"formula": "Y2O3", "space_group": "Ia-3", "lattice_lengths_A": [10.585, 10.585, 10.585], "face": "(110)", "cells_in_the_ending": 1, "outer_planes_before_relaxing": "Y₃O₃, YO₃ at 0.4 Å, YO₃ at 1.9 Å, Y₃O₂ at 2.2 Å", "on_the_relaxed_bare_face": "each element's outermost atom lies at a depth of 0.0 Å for O and 0.1 Å for Y", "note": "The lattice lengths are the unstrained crystal's, and the bare levels the strained film's.", "hse06_gap_eV": 5.68, "r2scan_rvv10_gap_without_spin_orbit_coupling_eV": 4.61, "spin_orbit_coupling_included": true, "bare_ionisation_energy_eV": 6.0, "bare_electron_affinity_eV": 0.32}, "fit": "1 cell of Y₂O₃(110) on 4 of Si(110), with [1-11] along [1-1-1], in 83.4 Å² and 204 atoms; the film is strained by +2.6% and +2.6% in the plane and −1.9% along its normal", "values": {"valence_offset_eV": -3.89, "conduction_offset_eV": 0.68, "work_of_separation_J_per_m2": 2.04, "shortest_distance_across_A": 1.71, "interface_dipole_eV": -3.42, "alignment": "straddling (type I), with the lower conduction edge in Si and the higher valence edge in Si"}, "standard_errors": {"work_of_separation_J_per_m2": 0.02, "valence_offset_eV": 0.34, "conduction_offset_eV": 0.34, "interface_dipole_eV": 0.42, "shortest_distance_across_A": 0.01}, "definitions": {"valence_offset_eV": "The film's valence edge less the substrate's.", "conduction_offset_eV": "The film's conduction edge less the substrate's.", "work_of_separation_J_per_m2": "The energy to part the interface into two relaxed slabs, with the film still strained.", "shortest_distance_across_A": "The shortest distance between an atom of the substrate and one of the film.", "interface_dipole_eV": "How far joining raises the film's levels against the substrate's, from where a common vacuum level puts them.", "standard_errors": "Rough allowances for tied endings, a field in a slab, charge in r²SCAN's bands or a semimetal's gap on the k-mesh. They aren't statistical, and leave out the method's own error."}, "search": ["the learned potential PET-MAD, with D3's dispersion, relaxed 32 placings of 2 pairs of endings, and has a work of separation of 2.10 J/m² for this one", "Si ends, before relaxing and in one cell of its face, in Si₂, Si₂ at 1.9 Å", "Y₂O₃ ends, before relaxing and in one cell of its face, in Y₃O₃, YO₃ at 0.4 Å, YO₃ at 1.9 Å, Y₃O₂ at 2.2 Å", "the far face of Si, away from the interface, is capped with hydrogen, which the count of atoms includes"], "other_endings": ["in the same DFT with Y₂O₃ ending in YO₃, Y₃O₂ at 0.4 Å, O at 0.6 Å, Y₃O₃ at 2.1 Å, which ranks 0.05 J/m² behind: valence offset −3.20 eV, conduction offset +1.36 eV, dipole −2.58 eV and work of separation 1.99 J/m², with a bare ionisation energy of 6.15 eV for Y₂O₃ and O–Si nearest across (its joined cell's furthest atom, of O, moved 0.51 Å; less sure, for states deep in a bare slab's gap)", "another pair of endings ties with the first, in this ranking or in the potential's alone, so its values could have come first"], "bonding": "shortest distance across 1.71 Å (O–Si, the film's atom first); contacts within 1.17 times their covalent radii and 0.7 Å of both atoms' shortest: O–Si 4.8 per nm² at 1.71–1.78 Å, Y–Si 6.0 per nm² at 2.84–3.45 Å", "structure": {"cell_A": [[7.681, 5.431, 0.0], [-7.681, 5.431, 0.0], [0.0, 0.0, 56.0]], "symbols": "Si Si Si Si Si Si Si Si Si Si Si Si Si Si Si Si Si Si Si Si Si Si Si Si H H Si Si Si Si Si Si Si Si Si Si Si Si Si Si Si Si Si Si Si Si Si Si Si Si H H Si Si Si Si Si Si Si Si Si Si Si Si Si Si Si Si Si Si Si Si Si Si Si Si H H Si Si Si Si Si Si Si Si Si Si Si Si Si Si Si Si Si Si Si Si Si Si Si Si H H O Y O O Y Y O O Y O Y O O O Y Y O O O Y O Y O O Y Y O O Y O Y O O O Y Y O O O Y O Y O O Y Y O O Y O Y O O O Y Y O O O Y O Y O O Y Y O O Y O Y O O O Y Y O O O Y O Y O O Y Y O O Y O Y O O O Y Y O O O Y", "substrate_atoms": 104, "positions_from_the_learned_potential_A": [[-3.83, 6.79, 8.76], [-1.91, 5.45, 8.76], [-1.91, 9.51, 10.65], [3.85, 2.72, 10.66], [-3.84, 6.79, 12.57], [-1.92, 5.44, 12.57], [-1.92, 9.5, 14.48], [-3.84, 8.15, 14.48], [-3.84, 6.79, 16.4], [-1.92, 5.43, 16.4], [5.76, 4.07, 18.32], [3.84, 2.72, 18.32], [-3.84, 6.79, 20.24], [-1.92, 5.43, 20.24], [-1.92, 9.5, 22.16], [-3.84, 8.15, 22.16], [-3.84, 6.79, 24.08], [-1.92, 5.43, 24.08], [5.77, 4.09, 26.05], [3.84, 2.74, 25.96], [-3.88, 6.8, 27.83], [-1.96, 5.47, 27.89], [-1.92, 9.24, 29.86], [-3.86, 8.01, 29.77], [-3.83, 7.65, 7.54], [-1.91, 4.58, 7.54], [0.01, 1.35, 8.76], [-5.75, 5.45, 8.76], [1.93, 4.08, 10.65], [0.01, 2.72, 10.66], [0.0, 1.36, 12.57], [-5.76, 5.44, 12.57], [1.92, 4.07, 14.48], [-0.0, 2.72, 14.48], [-0.0, 1.36, 16.4], [-5.76, 5.43, 16.4], [1.92, 4.07, 18.32], [-0.0, 2.72, 18.32], [0.0, 1.36, 20.24], [-5.76, 5.43, 20.24], [1.92, 4.07, 22.16], [0.0, 2.72, 22.16], [0.0, 1.36, 24.08], [-5.76, 5.43, 24.08], [1.91, 4.08, 26.03], [-0.01, 2.71, 26.0], [-0.01, 1.42, 27.95], [-5.8, 5.44, 27.97], [1.98, 4.01, 29.88], [-0.05, 2.8, 29.85], [0.01, 2.22, 7.54], [-5.75, 4.58, 7.54], [0.01, 6.79, 8.76], [1.93, 5.45, 8.76], [-5.75, 4.08, 10.65], [0.01, 8.15, 10.66], [0.0, 6.79, 12.57], [1.92, 5.44, 12.57], [1.92, 9.5, 14.48], [-0.0, 8.15, 14.48], [0.0, 6.79, 16.4], [1.92, 5.43, 16.4], [-5.76, 4.07, 18.32], [-0.0, 8.15, 18.32], [0.0, 6.79, 20.24], [1.92, 5.43, 20.24], [1.92, 9.5, 22.16], [0.0, 8.15, 22.16], [0.0, 6.79, 24.08], [1.92, 5.43, 24.08], [1.91, 9.51, 26.03], [-0.0, 8.15, 25.97], [0.0, 6.76, 27.84], [1.94, 5.43, 27.96], [1.92, 9.32, 29.8], [0.02, 7.97, 29.8], [0.01, 7.65, 7.54], [1.93, 4.58, 7.54], [3.85, 6.79, 8.76], [5.77, 5.45, 8.76], [-1.91, 4.08, 10.65], [-3.83, 2.72, 10.66], [3.84, 6.79, 12.57], [5.76, 5.44, 12.57], [-1.92, 4.07, 14.48], [3.84, 8.15, 14.48], [3.84, 6.79, 16.4], [5.76, 5.43, 16.4], [-1.92, 4.07, 18.32], [-3.84, 2.72, 18.32], [3.84, 6.79, 20.24], [5.76, 5.43, 20.24], [-1.92, 4.07, 22.16], [-3.84, 2.72, 22.16], [3.84, 6.79, 24.08], [5.76, 5.43, 24.08], [-1.92, 4.07, 26.01], [-3.85, 2.72, 25.98], [3.87, 6.76, 27.86], [5.79, 5.41, 28.03], [-2.01, 4.1, 29.8], [3.86, 8.07, 29.75], [3.85, 7.65, 7.54], [5.77, 4.58, 7.54], [-4.06, 4.78, 48.46], [-1.62, 8.83, 48.25], [0.01, 10.29, 48.39], [-0.22, 4.12, 48.22], [1.87, 8.94, 48.09], [1.84, 3.45, 48.07], [-3.75, 8.02, 48.16], [3.55, 7.48, 47.88], [-2.36, 3.5, 47.93], [-0.03, 7.49, 47.87], [-4.13, 6.22, 46.79], [2.09, 4.95, 46.59], [5.62, 4.54, 46.51], [1.55, 2.04, 46.51], [-0.09, 0.41, 46.41], [-0.1, 5.75, 46.51], [-1.7, 2.01, 46.29], [-5.77, 4.59, 46.2], [-2.26, 4.97, 46.26], [4.02, 6.2, 46.19], [-0.2, 7.42, 44.88], [2.12, 3.46, 44.75], [-3.75, 7.38, 44.81], [3.59, 7.81, 44.63], [-2.0, 3.43, 44.55], [-2.0, 8.85, 44.53], [0.08, 4.48, 44.49], [-0.26, 10.34, 44.31], [1.56, 8.83, 44.33], [3.84, 4.84, 44.24], [-0.34, 6.13, 42.95], [-1.76, 1.88, 42.89], [1.76, 2.31, 42.89], [-2.33, 4.83, 42.79], [-3.92, 6.47, 42.73], [3.76, 6.5, 42.72], [-5.52, 4.83, 42.66], [-1.93, 7.74, 42.56], [1.59, 7.31, 42.56], [0.18, 0.71, 42.5], [3.66, 4.83, 41.2], [-1.74, 3.4, 41.12], [0.09, 4.9, 41.13], [-0.24, 9.91, 40.98], [1.84, 3.42, 40.89], [1.84, 8.85, 40.89], [3.91, 7.79, 40.8], [-4.1, 7.37, 40.66], [-2.27, 8.87, 40.66], [0.02, 2.01, 40.58], [3.49, 6.13, 39.28], [-5.6, 4.96, 39.22], [-2.08, 4.53, 39.22], [1.51, 7.43, 39.12], [-0.09, 5.8, 39.05], [-0.09, 0.34, 39.06], [-1.68, 7.43, 38.99], [1.91, 4.52, 38.89], [5.43, 4.96, 38.89], [-3.67, 6.13, 38.83], [-0.19, 2.0, 37.53], [2.1, 8.87, 37.45], [3.93, 7.37, 37.46], [-4.08, 7.79, 37.31], [-2.0, 8.85, 37.22], [-2.0, 3.42, 37.22], [0.07, 9.91, 37.13], [-0.26, 4.9, 36.98], [1.57, 3.4, 36.99], [-3.82, 4.83, 36.91], [-0.34, 0.69, 35.58], [-1.73, 7.32, 35.5], [1.74, 7.75, 35.52], [5.37, 4.81, 35.37], [3.76, 6.44, 35.45], [-3.91, 6.49, 35.42], [2.16, 4.82, 35.3], [-1.96, 2.33, 35.25], [1.62, 1.88, 35.25], [0.2, 6.12, 35.19], [-3.98, 4.78, 33.79], [-1.68, 8.77, 33.75], [0.11, 10.2, 33.76], [-0.2, 4.46, 33.57], [1.84, 8.78, 33.51], [1.87, 3.33, 33.56], [-3.69, 7.82, 33.47], [3.44, 7.23, 33.36], [-2.21, 3.36, 33.35], [0.04, 7.32, 33.21], [-4.18, 6.15, 32.0], [2.07, 4.82, 31.45], [5.74, 4.44, 31.47], [1.6, 1.62, 32.36], [-0.02, 0.44, 31.74], [-0.03, 5.73, 31.74], [-1.73, 1.52, 32.42], [-5.75, 4.55, 31.36], [-2.12, 4.93, 31.33], [4.12, 6.05, 31.72]], "relaxed_positions_A": [[-3.83, 6.79, 8.76], [-1.91, 5.45, 8.76], [-1.91, 9.51, 10.65], [3.85, 2.72, 10.66], [-3.84, 6.79, 12.57], [-1.92, 5.44, 12.57], [-1.92, 9.5, 14.48], [-3.84, 8.15, 14.48], [-3.84, 6.79, 16.4], [-1.92, 5.43, 16.4], [5.76, 4.07, 18.32], [3.84, 2.72, 18.32], [-3.84, 6.79, 20.24], [-1.92, 5.43, 20.24], [-1.92, 9.5, 22.16], [-3.84, 8.15, 22.16], [-3.84, 6.79, 24.08], [-1.92, 5.43, 24.08], [5.78, 4.09, 26.05], [3.84, 2.74, 25.96], [-3.88, 6.79, 27.83], [-1.95, 5.48, 27.9], [-1.9, 9.23, 29.88], [-3.85, 8.01, 29.79], [-3.83, 7.65, 7.54], [-1.91, 4.58, 7.54], [0.01, 1.35, 8.76], [-5.75, 5.45, 8.76], [1.93, 4.08, 10.65], [0.01, 2.72, 10.66], [0.0, 1.36, 12.57], [-5.76, 5.44, 12.57], [1.92, 4.07, 14.48], [0.0, 2.72, 14.48], [0.0, 1.36, 16.4], [-5.76, 5.43, 16.4], [1.92, 4.07, 18.32], [0.0, 2.72, 18.32], [0.0, 1.36, 20.24], [-5.76, 5.43, 20.24], [1.92, 4.07, 22.16], [0.0, 2.72, 22.16], [0.0, 1.36, 24.08], [-5.76, 5.43, 24.08], [1.92, 4.08, 26.03], [0.0, 2.71, 26.0], [-0.01, 1.43, 27.97], [-5.79, 5.44, 27.99], [1.98, 4.01, 29.88], [-0.04, 2.79, 29.9], [0.01, 2.22, 7.54], [-5.75, 4.58, 7.54], [0.01, 6.79, 8.76], [1.93, 5.45, 8.76], [-5.75, 4.08, 10.65], [0.01, 8.15, 10.66], [0.0, 6.79, 12.57], [1.92, 5.44, 12.57], [1.92, 9.5, 14.48], [0.0, 8.15, 14.48], [0.0, 6.79, 16.4], [1.92, 5.43, 16.4], [-5.76, 4.07, 18.32], [0.0, 8.15, 18.32], [0.0, 6.79, 20.24], [1.92, 5.43, 20.24], [1.92, 9.5, 22.16], [0.0, 8.15, 22.16], [0.0, 6.79, 24.08], [1.92, 5.43, 24.08], [1.91, 9.52, 26.04], [0.0, 8.16, 25.97], [0.01, 6.76, 27.83], [1.94, 5.43, 27.98], [1.93, 9.32, 29.81], [0.04, 7.96, 29.8], [0.01, 7.65, 7.54], [1.93, 4.58, 7.54], [3.85, 6.79, 8.76], [5.77, 5.45, 8.76], [-1.91, 4.08, 10.65], [-3.83, 2.72, 10.66], [3.84, 6.79, 12.57], [5.76, 5.44, 12.57], [-1.92, 4.07, 14.48], [3.84, 8.15, 14.48], [3.84, 6.79, 16.4], [5.76, 5.43, 16.4], [-1.92, 4.07, 18.32], [-3.84, 2.72, 18.32], [3.84, 6.79, 20.24], [5.76, 5.43, 20.24], [-1.92, 4.07, 22.16], [-3.84, 2.72, 22.16], [3.84, 6.79, 24.08], [5.76, 5.43, 24.08], [-1.92, 4.07, 26.01], [-3.84, 2.72, 25.99], [3.88, 6.75, 27.86], [5.8, 5.41, 28.06], [-2.0, 4.11, 29.8], [3.88, 8.08, 29.76], [3.85, 7.65, 7.54], [5.77, 4.58, 7.54], [-4.07, 4.78, 48.42], [-1.63, 8.83, 48.22], [-0.0, 10.29, 48.36], [-0.23, 4.13, 48.18], [1.86, 8.94, 48.05], [1.83, 3.45, 48.04], [-3.76, 8.02, 48.13], [3.54, 7.48, 47.85], [-2.37, 3.5, 47.9], [-0.04, 7.5, 47.83], [-4.15, 6.22, 46.75], [2.08, 4.96, 46.55], [5.6, 4.54, 46.47], [1.53, 2.04, 46.47], [-0.11, 0.41, 46.38], [-0.11, 5.75, 46.47], [-1.72, 2.01, 46.25], [-5.78, 4.59, 46.17], [-2.27, 4.97, 46.23], [4.0, 6.2, 46.16], [-0.21, 7.42, 44.84], [2.11, 3.46, 44.71], [-3.76, 7.38, 44.77], [3.58, 7.81, 44.59], [-2.01, 3.43, 44.51], [-2.01, 8.85, 44.5], [0.07, 4.49, 44.45], [-0.27, 10.34, 44.28], [1.55, 8.83, 44.29], [3.82, 4.84, 44.2], [-0.36, 6.14, 42.92], [-1.77, 1.88, 42.86], [1.75, 2.32, 42.85], [-2.34, 4.83, 42.75], [-3.94, 6.47, 42.69], [3.75, 6.5, 42.69], [-5.53, 4.84, 42.63], [-1.94, 7.74, 42.53], [1.58, 7.31, 42.52], [0.16, 0.71, 42.46], [3.64, 4.83, 41.17], [-1.75, 3.4, 41.08], [0.08, 4.9, 41.09], [-0.26, 9.91, 40.95], [1.82, 3.42, 40.85], [1.82, 8.85, 40.85], [3.9, 7.79, 40.76], [-4.11, 7.37, 40.62], [-2.28, 8.87, 40.62], [0.0, 2.01, 40.54], [3.48, 6.13, 39.25], [-5.61, 4.96, 39.19], [-2.09, 4.53, 39.18], [1.5, 7.43, 39.08], [-0.1, 5.8, 39.02], [-0.1, 0.34, 39.02], [-1.69, 7.43, 38.95], [1.9, 4.52, 38.85], [5.41, 4.96, 38.85], [-3.68, 6.13, 38.79], [-0.2, 2.01, 37.49], [2.09, 8.87, 37.41], [3.92, 7.37, 37.42], [-4.1, 7.79, 37.27], [-2.02, 8.85, 37.18], [-2.02, 3.42, 37.18], [0.06, 9.91, 37.1], [-0.27, 4.9, 36.95], [1.56, 3.4, 36.95], [-3.84, 4.83, 36.87], [-0.36, 0.7, 35.51], [-1.74, 7.32, 35.5], [1.75, 7.75, 35.51], [5.36, 4.82, 35.37], [3.75, 6.44, 35.39], [-3.92, 6.49, 35.36], [2.16, 4.82, 35.29], [-1.98, 2.35, 35.23], [1.61, 1.88, 35.24], [0.2, 6.11, 35.14], [-3.98, 4.77, 33.78], [-1.68, 8.77, 33.72], [0.11, 10.18, 33.77], [-0.2, 4.46, 33.56], [1.84, 8.78, 33.48], [1.87, 3.33, 33.52], [-3.7, 7.82, 33.47], [3.42, 7.22, 33.31], [-2.2, 3.34, 33.29], [0.03, 7.32, 33.19], [-4.18, 6.14, 31.98], [2.06, 4.82, 31.46], [5.76, 4.42, 31.49], [1.6, 1.59, 32.4], [-0.02, 0.43, 31.71], [-0.03, 5.73, 31.7], [-1.73, 1.43, 32.52], [-5.75, 4.55, 31.38], [-2.12, 4.94, 31.33], [4.12, 6.02, 31.69]], "largest_force_eV_per_A": 0.061}, "notes_on_the_results": {"warnings": ["Alone, the slab of Si has states deep in its gap, as a face that isn't fully reconstructed does. Its bare levels, the dipole and the work may therefore be far from a real surface's, and so may the line-up where the crystals hardly bond."]}, "run_times": ["structure search with the learned potential PET-MAD and D3 (204 atoms): 431 s on 16 vCPUs (AMD EPYC).", "r²SCAN+rVV10 potentials and edges of a bulk crystal in our DFT code, 2 runs (2 to 40 atoms): 5 to 9 s each on 16 vCPUs (AMD EPYC, Intel Xeon).", "HSE06 band edges of a bulk crystal in our DFT code (2 atoms): 6 s on 16 vCPUs (Intel Xeon).", "HSE06 band edges of a bulk crystal in our DFT code (40 atoms): 12 s on 60 vCPUs (AMD EPYC).", "r²SCAN+rVV10 relaxation of a slab in our DFT code, 5 runs (100 to 204 atoms): 61 to 466 s each on 16 vCPUs (AMD EPYC, Intel Xeon).", "r²SCAN+rVV10 single point of a slab in our DFT code, 2 runs (204 atoms): 187 to 209 s each on 60 vCPUs (AMD EPYC).", "r²SCAN+rVV10 single point of a slab in our DFT code, 3 runs (100 to 104 atoms): 56 to 124 s each on 16 vCPUs (AMD EPYC, Intel Xeon)."]}